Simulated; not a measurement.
{"material": "R-3c Al₂O₃(01-12) on P6₃/mmc BaNiO₃(11-20)", "family": "junctions of semiconductors and insulators", "design": {"substrate": "BaNiO3", "film": "Al2O3", "fit": 1}, "method": "One abrupt interface between two stoichiometric slabs in vacuum, at 0 K, with the film strained to the substrate. Indices are on the axes of each space group's standard setting. Each crystal was relaxed beforehand in r²SCAN+rVV10 in VASP. The learned potential PET-MAD ranked its faces and endings, and with D3 chose the arrangement, and but for magnetic metals and some other magnets set the film's thinning and inner displacements and each slab's far face, which DFT holds as they are. r²SCAN+rVV10 in our DFT code (PAW, 480 eV, dipole correction) relaxed up to 6 Å on each side of the interface, and the same atoms of each slab alone, for up to three pairs of endings. The values are those of the pair with the highest work of separation less the cost of its two cuts, which is the potential's less what the bare slabs gain in DFT. Band edges are those of the unstrained bulk crystals in HSE06, plus any spin–orbit shift from r²SCAN in VASP, lined up by the atoms' potentials in each slab's middle, and followed to the interface along any field there.", "check_against_measurements": {"summary": "The valence offsets were compared with published measurements on 103 pairs, whatever face was measured, and the conduction offsets on 40, many of them derived from measured gaps. They were 0.91 and 0.93 eV off (root mean square). Half of the valence offsets were within 0.38 eV, but 19 missed by over 1 eV, and the worst by 3.9 eV. Sorted afterwards, those with a face that is said to be made neutral by a partly filled plane, or with a warning of a field, did no better than predicting no change, and those with a gap of over 6 eV were about 1.2 eV off. The work and the dipole are unchecked. About a fifth of the library was added after this comparison: most of its magnets, ordered alloys and semimetals, every crystal of over 24 atoms, and those with Pr, Nd or a noble gas.", "properties": {"valence offset": {"bar": "missed, with a mean error in a change of 0.92 eV, against a bar of 0.35 and 1.76 for predicting no change", "least_change_taken_as_resolved": "0.95 eV"}, "conduction offset": {"bar": "missed, with a mean error in a change of 0.70 eV, against a bar of 0.35 and 1.42 for predicting no change", "least_change_taken_as_resolved": "0.95 eV"}}}, "known_limit": "Our DFT code often warns that a k-mesh, which is shifted off Γ, lacks the crystal's symmetry. For 107 bulk crystals with that warning, the HSE06 gaps were within 0.1 eV of VASP's. Its effect on the slabs is untested.", "warnings": ["Nothing tests how far the two crystals would react in time, or whether this interface could be grown. Other faces, endings or oxygen contents can give very different values."], "caution": "Some of these results are doubtful; see the notes after them.", "substrate": {"formula": "BaNiO3", "space_group": "P6_3/mmc", "lattice_lengths_A": [5.616, 5.616, 4.764], "face": "(11-20)", "cells_in_the_ending": 1, "outer_planes_before_relaxing": "O₂, Ba₂Ni₂O₂ at 1.2 Å, O₂ at 2.5 Å, O₂ at 2.8 Å", "on_the_relaxed_bare_face": "each element's outermost atom lies at a depth of 0.0 Å for O, 1.2 Å for Ni and 1.2 Å for Ba", "hse06_gap_eV": 3.2, "r2scan_rvv10_gap_without_spin_orbit_coupling_eV": 1.62, "spin_orbit_coupling_included": true, "bare_ionisation_energy_eV": 7.12, "bare_electron_affinity_eV": 3.92}, "film": {"formula": "Al2O3", "space_group": "R-3c", "lattice_lengths_A": [4.749, 4.749, 12.952], "face": "(01-12)", "cells_in_the_ending": 1, "outer_planes_before_relaxing": "O₂, Al₂ at 0.4 Å, O₂ at 1.1 Å, Al₂ at 1.8 Å", "on_the_relaxed_bare_face": "each element's outermost atom lies at a depth of 0.0 Å for O and 0.4 Å for Al", "note": "The lattice lengths are the unstrained crystal's, and the bare levels the strained film's.", "hse06_gap_eV": 8.2, "r2scan_rvv10_gap_without_spin_orbit_coupling_eV": 7.18, "spin_orbit_coupling_included": false, "bare_ionisation_energy_eV": 8.17, "bare_electron_affinity_eV": -0.03}, "fit": "2 cells of Al₂O₃(01-12) on 1 of BaNiO₃(11-20), with [2-1-10] along [0001], in 46.3 Å² and 180 atoms; the film is strained by +0.3% and −4.9% in the plane and +2.0% along its normal", "values": {"valence_offset_eV": 0.06, "conduction_offset_eV": 5.06, "work_of_separation_J_per_m2": 1.36, "shortest_distance_across_A": 1.87, "interface_dipole_eV": 1.1, "alignment": "between types I and II, as the two valence edges are nearly level"}, "standard_errors": {}, "definitions": {"valence_offset_eV": "The film's valence edge less the substrate's.", "conduction_offset_eV": "The film's conduction edge less the substrate's.", "work_of_separation_J_per_m2": "The energy to part the interface into two relaxed slabs, with the film still strained.", "shortest_distance_across_A": "The shortest distance between an atom of the substrate and one of the film.", "interface_dipole_eV": "How far joining raises the film's levels against the substrate's, from where a common vacuum level puts them."}, "search": ["the learned potential PET-MAD, with D3's dispersion, relaxed 32 placings, and has a work of separation of 1.56 J/m² for this one", "BaNiO₃ ends, before relaxing and in one cell of its face, in O₂, Ba₂Ni₂O₂ at 1.2 Å, O₂ at 2.5 Å, O₂ at 2.8 Å", "Al₂O₃ ends, before relaxing and in one cell of its face, in O₂, Al₂ at 0.4 Å, O₂ at 1.1 Å, Al₂ at 1.8 Å"], "other_endings": [], "bonding": "shortest distance across 1.87 Å (Al–O, the film's atom first); contacts within 1.17 times their covalent radii and 0.7 Å of both atoms' shortest: Al–O 4.3 per nm² at 1.87–1.89 Å, O–Ba 4.3 per nm² at 2.70–2.75 Å", "structure": {"cell_A": [[4.764, 0.0, 0.0], [0.0, 9.726, 0.0], [0.0, 0.0, 53.76]], "symbols": "O O Ba Ba Ni Ni O O O O O O Ba Ba Ni Ni O O O O O O Ba Ba Ni Ni O O O O O O Ba Ba Ni Ni O O O O O O Ba Ba Ni Ni O O O O O O Ba Ba Ni Ni O O O O O O Ba Ba Ni Ni O O O O O O Ba Ba Ni Ni O O O O O O Al Al O O Al Al O O O O Al Al O O Al Al O O O O Al Al O O Al Al O O O O Al Al O O Al Al O O O O Al Al O O Al Al O O O O Al Al O O Al Al O O O O Al Al O O Al Al O O O O Al Al O O Al Al O O O O Al Al O O Al Al O O O O Al Al O O Al Al O O", "substrate_atoms": 80, "positions_from_the_learned_potential_A": [[1.18, 9.01, 6.96], [3.56, 0.71, 6.96], [1.19, 6.75, 8.2], [3.56, 2.98, 8.2], [2.37, 0.0, 8.13], [4.75, 0.0, 8.13], [3.56, 8.26, 8.17], [1.18, 1.46, 8.17], [3.56, 0.74, 9.43], [1.18, 8.98, 9.43], [1.19, 4.15, 9.53], [3.57, 5.58, 9.53], [1.18, 1.58, 10.95], [3.57, 8.14, 10.95], [2.38, 4.86, 10.81], [0.0, 4.86, 10.81], [3.57, 3.42, 10.83], [1.19, 6.31, 10.83], [3.57, 5.57, 12.06], [1.19, 4.16, 12.06], [1.19, 9.01, 12.49], [3.57, 0.72, 12.49], [1.19, 6.48, 13.73], [3.57, 3.24, 13.73], [2.38, 0.0, 13.73], [0.0, 0.0, 13.73], [3.57, 8.28, 13.73], [1.19, 1.44, 13.73], [3.57, 0.72, 14.98], [1.19, 9.01, 14.98], [1.19, 4.14, 15.29], [3.57, 5.58, 15.29], [1.19, 1.62, 16.54], [3.57, 8.11, 16.54], [2.38, 4.86, 16.54], [0.0, 4.86, 16.54], [3.57, 3.42, 16.54], [1.19, 6.31, 16.54], [3.57, 5.58, 17.79], [1.19, 4.14, 17.79], [1.19, 9.01, 18.1], [3.57, 0.72, 18.1], [1.19, 6.48, 19.35], [3.57, 3.24, 19.35], [2.38, 0.0, 19.35], [0.0, 0.0, 19.35], [3.57, 8.28, 19.35], [1.19, 1.44, 19.35], [3.57, 0.72, 20.6], [1.19, 9.01, 20.6], [1.19, 4.14, 20.91], [3.57, 5.58, 20.91], [1.19, 1.62, 22.16], [3.57, 8.11, 22.16], [2.38, 4.86, 22.16], [0.0, 4.86, 22.16], [3.57, 3.42, 22.16], [1.19, 6.31, 22.16], [3.57, 5.58, 23.41], [1.19, 4.14, 23.41], [1.21, 9.02, 23.81], [3.6, 0.71, 23.8], [1.16, 6.48, 24.94], [3.61, 3.24, 24.94], [2.4, 0.0, 25.05], [0.02, 0.0, 25.06], [3.59, 8.29, 25.05], [1.21, 1.45, 25.03], [3.59, 0.72, 26.32], [1.21, 9.02, 26.33], [1.27, 4.12, 26.53], [3.61, 5.57, 26.5], [1.38, 1.74, 27.75], [3.38, 8.0, 27.76], [2.44, 4.87, 27.78], [0.06, 4.87, 27.73], [3.63, 3.43, 27.74], [1.25, 6.3, 27.67], [3.73, 5.74, 28.9], [1.15, 4.08, 28.95], [1.97, 6.42, 46.8], [2.87, 3.99, 46.8], [3.48, 7.24, 46.39], [1.36, 4.8, 46.39], [0.29, 3.42, 45.86], [4.54, 5.86, 45.85], [1.21, 6.93, 45.06], [3.62, 4.5, 45.06], [2.89, 2.75, 44.63], [1.95, 5.19, 44.63], [4.34, 4.43, 43.33], [0.5, 6.86, 43.32], [1.23, 5.14, 42.95], [3.61, 2.71, 42.95], [2.68, 6.21, 42.21], [2.16, 3.78, 42.21], [3.61, 4.84, 41.47], [1.23, 7.28, 41.47], [0.51, 5.56, 41.13], [4.33, 3.13, 41.13], [1.95, 7.2, 39.76], [2.89, 4.77, 39.76], [3.61, 3.05, 39.42], [1.23, 5.48, 39.42], [0.3, 4.11, 38.67], [4.54, 6.55, 38.67], [1.23, 2.75, 37.93], [3.61, 5.18, 37.93], [2.89, 3.46, 37.59], [1.95, 5.89, 37.59], [4.33, 5.1, 36.22], [0.51, 2.67, 36.22], [1.23, 5.82, 35.88], [3.61, 3.38, 35.88], [2.68, 6.88, 35.17], [2.16, 4.44, 35.18], [3.62, 5.52, 34.4], [1.23, 3.09, 34.39], [0.52, 6.24, 34.04], [4.33, 3.79, 34.06], [1.95, 2.99, 32.75], [2.91, 5.49, 32.78], [3.59, 3.76, 32.32], [1.28, 6.12, 32.29], [0.3, 4.8, 31.57], [4.54, 7.25, 31.45], [1.29, 3.53, 30.72], [3.57, 5.8, 30.73], [2.9, 4.17, 30.72], [2.0, 6.66, 30.61], [1.97, 1.56, 46.8], [2.87, 8.86, 46.8], [3.48, 2.37, 46.39], [1.36, 9.67, 46.39], [0.29, 8.29, 45.86], [4.54, 0.99, 45.85], [1.21, 2.06, 45.06], [3.62, 9.36, 45.06], [2.89, 7.62, 44.63], [1.95, 0.32, 44.63], [4.34, 9.29, 43.33], [0.5, 2.0, 43.32], [1.23, 0.28, 42.95], [3.61, 7.58, 42.95], [2.68, 1.35, 42.21], [2.16, 8.64, 42.21], [3.61, 9.71, 41.47], [1.23, 2.41, 41.47], [0.51, 0.69, 41.13], [4.33, 7.99, 41.13], [1.95, 2.34, 39.76], [2.89, 9.63, 39.76], [3.61, 7.91, 39.42], [1.23, 0.62, 39.42], [0.3, 8.98, 38.67], [4.54, 1.68, 38.67], [1.23, 7.61, 37.93], [3.61, 0.32, 37.93], [2.89, 8.32, 37.59], [1.95, 1.03, 37.59], [4.33, 0.24, 36.22], [0.51, 7.54, 36.22], [1.23, 0.95, 35.88], [3.61, 8.25, 35.88], [2.67, 2.0, 35.17], [2.16, 9.31, 35.15], [3.59, 0.66, 34.37], [1.23, 7.94, 34.39], [0.48, 1.36, 34.03], [4.34, 8.66, 34.03], [1.96, 7.93, 32.72], [2.85, 0.57, 32.68], [3.65, 8.55, 32.32], [1.17, 1.38, 32.26], [0.26, 9.67, 31.47], [4.52, 2.36, 31.49], [1.35, 8.27, 30.99], [3.44, 1.0, 30.98], [2.81, 9.13, 30.35], [1.93, 1.81, 30.47]], "relaxed_positions_A": [[1.18, 9.01, 6.96], [3.56, 0.71, 6.96], [1.19, 6.75, 8.2], [3.56, 2.98, 8.2], [2.37, 0.0, 8.13], [4.75, 0.0, 8.13], [3.56, 8.26, 8.17], [1.18, 1.46, 8.17], [3.56, 0.74, 9.43], [1.18, 8.98, 9.43], [1.19, 4.15, 9.53], [3.57, 5.58, 9.53], [1.18, 1.58, 10.95], [3.57, 8.14, 10.95], [2.38, 4.86, 10.81], [0.0, 4.86, 10.81], [3.57, 3.42, 10.83], [1.19, 6.31, 10.83], [3.57, 5.57, 12.06], [1.19, 4.16, 12.06], [1.19, 9.01, 12.49], [3.57, 0.72, 12.49], [1.19, 6.48, 13.73], [3.57, 3.24, 13.73], [2.38, 0.0, 13.73], [0.0, 0.0, 13.73], [3.57, 8.28, 13.73], [1.19, 1.44, 13.73], [3.57, 0.72, 14.98], [1.19, 9.01, 14.98], [1.19, 4.14, 15.29], [3.57, 5.58, 15.29], [1.19, 1.62, 16.54], [3.57, 8.11, 16.54], [2.38, 4.86, 16.54], [0.0, 4.86, 16.54], [3.57, 3.42, 16.54], [1.19, 6.31, 16.54], [3.57, 5.58, 17.79], [1.19, 4.14, 17.79], [1.19, 9.01, 18.1], [3.57, 0.72, 18.1], [1.19, 6.48, 19.35], [3.57, 3.24, 19.35], [2.38, 0.0, 19.35], [0.0, 0.0, 19.35], [3.57, 8.28, 19.35], [1.19, 1.44, 19.35], [3.57, 0.72, 20.6], [1.19, 9.01, 20.6], [1.19, 4.14, 20.91], [3.57, 5.58, 20.91], [1.19, 1.62, 22.16], [3.57, 8.11, 22.16], [2.38, 4.86, 22.16], [0.0, 4.86, 22.16], [3.57, 3.42, 22.16], [1.19, 6.31, 22.16], [3.57, 5.58, 23.41], [1.19, 4.14, 23.41], [1.19, 9.01, 23.78], [3.58, 0.7, 23.78], [1.17, 6.48, 24.96], [3.6, 3.24, 24.96], [2.39, -0.0, 25.03], [0.0, -0.0, 25.03], [3.58, 8.29, 25.02], [1.2, 1.43, 25.01], [3.58, 0.72, 26.29], [1.2, 9.02, 26.29], [1.28, 4.1, 26.48], [3.6, 5.57, 26.45], [1.36, 1.73, 27.78], [3.38, 7.99, 27.81], [2.45, 4.86, 27.74], [0.06, 4.86, 27.69], [3.64, 3.42, 27.7], [1.26, 6.28, 27.63], [3.73, 5.72, 28.85], [1.17, 4.09, 28.9], [1.98, 6.45, 46.76], [2.87, 4.02, 46.76], [3.49, 7.26, 46.35], [1.36, 4.83, 46.35], [0.3, 3.45, 45.81], [4.55, 5.88, 45.81], [1.22, 6.95, 45.01], [3.63, 4.52, 45.01], [2.9, 2.78, 44.58], [1.95, 5.21, 44.58], [4.34, 4.45, 43.28], [0.51, 6.89, 43.28], [1.23, 5.17, 42.91], [3.62, 2.74, 42.91], [2.68, 6.23, 42.17], [2.17, 3.8, 42.17], [3.62, 4.87, 41.42], [1.23, 7.3, 41.42], [0.51, 5.58, 41.08], [4.34, 3.15, 41.08], [1.96, 7.22, 39.71], [2.9, 4.79, 39.71], [3.62, 3.07, 39.37], [1.23, 5.5, 39.37], [0.3, 4.14, 38.63], [4.55, 6.57, 38.63], [1.23, 2.77, 37.88], [3.62, 5.2, 37.88], [2.9, 3.48, 37.54], [1.96, 5.92, 37.54], [4.34, 5.13, 36.17], [0.51, 2.7, 36.17], [1.24, 5.84, 35.83], [3.62, 3.41, 35.83], [2.69, 6.91, 35.1], [2.16, 4.47, 35.11], [3.63, 5.54, 34.36], [1.23, 3.11, 34.35], [0.52, 6.28, 33.97], [4.34, 3.82, 34.0], [1.94, 3.02, 32.69], [2.92, 5.53, 32.71], [3.59, 3.78, 32.28], [1.29, 6.15, 32.24], [0.31, 4.84, 31.51], [4.55, 7.29, 31.38], [1.3, 3.55, 30.71], [3.58, 5.82, 30.71], [2.9, 4.19, 30.66], [2.02, 6.7, 30.53], [1.98, 1.58, 46.76], [2.87, 8.88, 46.76], [3.49, 2.4, 46.35], [1.36, 9.69, 46.35], [0.3, 8.31, 45.81], [4.55, 1.02, 45.81], [1.22, 2.09, 45.01], [3.63, 9.38, 45.01], [2.9, 7.64, 44.58], [1.95, 0.35, 44.58], [4.34, 9.32, 43.28], [0.51, 2.02, 43.28], [1.23, 0.31, 42.91], [3.62, 7.6, 42.91], [2.68, 1.37, 42.17], [2.17, 8.67, 42.17], [3.62, 9.73, 41.42], [1.23, 2.44, 41.42], [0.51, 0.72, 41.08], [4.34, 8.01, 41.08], [1.96, 2.36, 39.71], [2.9, 9.66, 39.71], [3.62, 7.94, 39.37], [1.23, 0.64, 39.37], [0.3, 9.0, 38.63], [4.55, 1.71, 38.63], [1.23, 7.63, 37.88], [3.62, 0.34, 37.88], [2.9, 8.35, 37.54], [1.96, 1.05, 37.54], [4.34, 0.26, 36.17], [0.51, 7.56, 36.17], [1.24, 0.98, 35.83], [3.62, 8.27, 35.83], [2.67, 2.04, 35.1], [2.17, 9.34, 35.08], [3.6, 0.68, 34.34], [1.24, 7.96, 34.36], [0.48, 1.39, 33.96], [4.35, 8.69, 33.98], [1.97, 7.96, 32.66], [2.86, 0.58, 32.61], [3.67, 8.57, 32.3], [1.17, 1.4, 32.22], [0.26, 9.69, 31.41], [4.52, 2.39, 31.44], [1.36, 8.3, 30.93], [3.44, 1.03, 30.93], [2.79, 9.19, 30.22], [1.93, 1.83, 30.41]], "largest_force_eV_per_A": 0.036}, "notes_on_the_results": {"warnings": ["Alone, the slab of BaNiO₃ has states deep in its gap, as a face that isn't fully reconstructed does. Its bare levels, the dipole and the work may therefore be far from a real surface's, and so may the line-up where the crystals hardly bond."]}, "run_times": ["structure search with the learned potential PET-MAD and D3 (180 atoms): 450 s on 16 vCPUs (Intel Xeon).", "r²SCAN+rVV10 potentials and edges of a bulk crystal in our DFT code, 2 runs (10 atoms): 5 to 8 s each on 16 vCPUs (AMD EPYC).", "HSE06 band edges of a bulk crystal in our DFT code, 2 runs (10 atoms): 9 to 20 s each on 16 vCPUs (AMD EPYC, Intel Xeon).", "r²SCAN+rVV10 relaxation of a slab in our DFT code, 3 runs (80 to 180 atoms): 61 to 830 s each on 16 vCPUs (Intel Xeon).", "r²SCAN+rVV10 single point of a slab in our DFT code, 3 runs (80 to 180 atoms): 41 to 183 s each on 16 vCPUs (Intel Xeon)."]}